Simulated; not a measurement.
{"material": "amorphous Sb₁₇Ge₈Si₈Se₆₇", "family": "chalcogenide glasses", "design": {"Ge": 8, "As": 0, "Sb": 17, "Si": 8, "Ga": 0, "chalcogens": {"Se": 100}}, "nominal_atomic_percent": {"Sb": 17, "Ge": 8, "Si": 8, "Se": 67.0}, "method": "One small cell of this glass. Two learned potentials were used, both NEPs fitted to r²SCAN-D3. The second is the first, fitted further with 1,739 structures of Sb with S, Se or Te. The second quenched this cell from the melt, at the density of its own larger glasses. The first's quench, which is also among the runs, only gave the glass's own record its density. r²SCAN-D3 in the DFT code relaxed the atoms without spin, with the volume held, and HSE06 was run on the result. A gap lies between a cell's highest filled and lowest empty levels at Γ. The gap without tail states leaves about four orbitals per hundred atoms out of each band. The formation energy is from the elements' crystals, with no correction. The quench is many orders of magnitude faster than any real melt's, and the glass has no hydrogen or pores, so a deposited film may be denser or lighter. This composition may crystallise or unmix when it is really melted. The potentials' structures are approximate, which can leave the gaps a little too narrow, and the second's haven't been compared with measurements.", "check_against_measurements": "None of these values has been checked against measurements.", "atoms_in_the_cell": {"Ge": 7, "Sb": 14, "Se": 56, "Si": 7}, "shows_crystalline_order": false, "formation_energy_ev_per_atom": -0.239, "r2scan_gap_ev": null, "r2scan_gap_without_tail_states_ev": 1.896, "hse06_gap_ev": null, "hse06_gap_without_tail_states_ev": 2.421, "relaxation": {"converged": true, "largest_force_left_ev_per_angstrom": 0.051}, "structure_from_the_learned_potential": {"cubic_cell_side_angstrom": 13.855, "positions_angstrom": {"Ge": [[1.214, 0.645, 1.523], [8.357, 8.385, 8.97], [0.35, 1.926, 12.431], [2.342, 12.088, 8.34], [13.179, 12.245, 0.388], [7.192, 1.678, 10.061], [4.568, 13.443, 6.691]], "Sb": [[6.665, 0.868, 3.823], [1.674, 11.318, 11.601], [10.415, 9.642, 0.111], [0.416, 7.688, 2.494], [4.407, 5.102, 4.664], [5.216, 0.346, 13.395], [8.709, 0.687, 0.488], [0.177, 5.531, 11.378], [4.595, 5.403, 12.282], [8.46, 6.3, 11.545], [2.594, 4.684, 8.265], [2.498, 8.488, 5.64], [12.947, 5.35, 7.55], [10.145, 0.196, 10.535]], "Se": [[1.119, 6.845, 8.369], [0.845, 13.802, 9.123], [4.476, 9.819, 0.074], [8.859, 8.866, 11.234], [2.822, 11.949, 6.011], [3.977, 3.359, 2.733], [9.144, 8.138, 1.83], [12.718, 11.713, 12.007], [11.492, 1.306, 8.598], [9.078, 2.483, 11.283], [9.882, 11.32, 5.257], [7.048, 9.988, 4.098], [12.762, 0.76, 0.722], [1.722, 10.061, 9.313], [10.031, 4.571, 0.794], [2.097, 3.847, 10.725], [0.698, 3.364, 7.111], [6.641, 2.23, 0.733], [0.194, 9.773, 4.17], [4.972, 7.721, 6.469], [1.654, 12.213, 1.037], [8.691, 4.319, 2.724], [1.049, 9.08, 12.774], [8.337, 13.143, 2.65], [12.164, 6.361, 3.242], [6.765, 13.149, 5.915], [1.937, 6.255, 4.291], [13.195, 4.0, 13.287], [7.424, 12.865, 12.859], [3.865, 1.831, 6.108], [13.0, 12.928, 5.925], [7.042, 6.466, 9.317], [3.88, 7.514, 10.949], [6.686, 6.481, 13.4], [4.467, 12.923, 9.014], [7.44, 10.258, 7.858], [9.155, 2.441, 5.788], [10.38, 7.846, 7.808], [11.95, 7.552, 13.519], [3.04, 6.311, 0.326], [1.067, 1.23, 3.808], [6.52, 3.012, 8.175], [2.391, 2.101, 0.094], [4.415, 13.587, 3.0], [8.009, 13.483, 9.203], [12.761, 9.12, 6.064], [9.227, 7.552, 5.789], [5.098, 1.769, 11.203], [4.387, 11.154, 11.987], [8.639, 3.834, 7.612], [11.933, 10.876, 1.871], [11.58, 11.408, 8.796], [3.635, 9.461, 3.503], [10.292, 3.958, 4.426], [5.93, 6.55, 3.118], [12.054, 4.694, 9.887]], "Si": [[8.422, 9.675, 5.899], [10.802, 6.661, 1.41], [12.7, 13.303, 8.149], [3.304, 1.507, 3.898], [11.756, 11.119, 6.523], [5.441, 8.394, 4.336], [3.141, 8.249, 12.959]]}}, "structure_relaxed_by_dft": {"cubic_cell_side_angstrom": 13.855, "positions_angstrom": {"Ge": [[0.98, 0.618, 1.256], [8.461, 8.274, 9.096], [0.26, 2.208, 12.133], [2.252, 12.185, 8.229], [12.801, 12.221, 0.396], [7.09, 1.602, 10.073], [4.399, 13.486, 6.419]], "Sb": [[6.472, 1.13, 3.663], [1.745, 11.385, 11.697], [10.463, 9.651, 0.235], [0.499, 7.516, 2.652], [4.141, 5.108, 4.695], [5.401, 0.115, 13.406], [8.795, 0.869, 0.642], [0.257, 5.73, 11.44], [5.122, 5.59, 11.789], [9.003, 6.352, 11.746], [2.47, 4.469, 8.297], [2.412, 8.817, 5.696], [12.959, 5.517, 7.593], [10.064, 0.227, 10.649]], "Se": [[1.262, 6.772, 8.434], [0.823, 0.034, 9.054], [4.978, 9.861, 13.654], [9.012, 8.974, 11.247], [2.526, 12.058, 5.857], [3.738, 3.572, 2.661], [9.291, 7.992, 2.06], [12.404, 11.189, 12.24], [11.486, 1.346, 8.753], [8.931, 2.515, 11.269], [9.678, 11.386, 5.46], [6.953, 9.905, 4.114], [12.573, 0.773, 0.462], [1.784, 10.187, 9.323], [10.279, 4.461, 1.067], [2.105, 3.909, 10.839], [0.492, 3.364, 7.102], [6.603, 2.213, 0.851], [0.137, 9.784, 4.055], [4.775, 7.798, 6.511], [1.242, 12.097, 1.153], [8.997, 4.404, 3.039], [1.47, 9.077, 12.777], [8.376, 13.463, 2.879], [12.345, 6.185, 3.479], [6.568, 13.227, 5.74], [1.662, 6.336, 4.752], [13.362, 4.234, 13.388], [7.743, 12.871, 12.993], [3.563, 1.872, 5.988], [12.792, 12.95, 5.913], [7.656, 6.061, 9.488], [4.421, 7.814, 10.604], [7.033, 6.298, 13.377], [4.391, 13.064, 8.736], [7.26, 9.928, 7.931], [9.058, 1.852, 5.694], [10.455, 7.94, 7.788], [12.213, 7.67, 0.043], [3.475, 6.287, 13.74], [0.832, 1.398, 3.484], [6.391, 2.931, 8.192], [2.335, 1.723, 13.578], [4.172, 13.737, 2.891], [8.009, 13.459, 9.218], [12.702, 9.094, 5.954], [9.242, 7.533, 5.809], [5.063, 1.608, 11.28], [4.543, 11.312, 11.844], [8.452, 3.556, 7.334], [11.328, 11.334, 2.008], [11.673, 11.348, 8.813], [3.555, 9.367, 3.429], [10.488, 3.247, 4.556], [5.831, 6.406, 3.262], [12.104, 4.955, 9.967]], "Si": [[8.317, 9.611, 5.911], [10.991, 6.59, 1.656], [12.651, 13.349, 8.177], [3.075, 1.658, 3.751], [11.648, 11.08, 6.536], [5.352, 8.328, 4.394], [3.606, 8.291, 12.677]]}}, "notes_on_the_results": {"why_null": "Values of r2scan_gap_ev and hse06_gap_ev that aren't known to be sound are left out."}, "run_times": ["the first learned potential's quench at 0.5 K/ps in LAMMPS, 4 melts to a run, 4 runs (400 atoms): 5,563 to 7,026 s each on 4 vCPUs (AMD EPYC, Intel Xeon).", "the second learned potential's quench at 0.5 K/ps in LAMMPS, 16 melts to a run: 5,112 s on 16 vCPUs (Intel Xeon).", "the second learned potential's quench of small cells in LAMMPS, 6 cells to a run: 115 s on 8 vCPUs (AMD EPYC).", "r²SCAN-D3 relaxation of the atoms in the DFT code, 6 cells to a run: 413 s on 16 vCPUs (Intel Xeon).", "HSE06 single point, 6 cells to a run: 229 s on 16 vCPUs (Intel Xeon).", "r²SCAN-D3 single point, 6 cells to a run: 150 s on 16 vCPUs (Intel Xeon)."]}